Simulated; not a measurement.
{"property": "nucleation of a metal on a surface: a small cluster, flat against heaped", "metal": "Re", "atoms": 5, "substrate": "Mo(110)", "series": ["Re clusters on Mo(110), by the number of atoms", "Clusters of 5 atoms on Mo(110), by the metal", "Clusters of 5 Re atoms, by the substrate"], "slab": "The slab was cut from the bulk crystal, and its lowest 48 atoms are held. Its cell has 96 atoms.", "method": "Plane-wave PAW DFT, with a dipole correction, a 3×3 k-mesh and 0.15 eV of Gaussian smearing, from which the energies are extrapolated to none. r²SCAN+rVV10 (cutoff 450 eV) chose the structures. RPBE (420 eV) and PBEsol (420 eV) relaxed those again wherever they give a value, with no wider search. Each of these has its own lattice constant. In the DFT code each final energy had a search for lower electronic states with collinear spins, which doesn't try every magnetic order. There is no spin–orbit, zero-point or thermal term, and no vibrations were calculated. The free atom is in each method's lowest state, which needn't be the real atom's.", "search": "The learned potentials PET-MAD-S v1.6.0 and PET-OMat-S v1.0.0 (with D3) relaxed 200 random, grown and altered starts, and any that split or came within 4.3 Å of its periodic image was dropped. r²SCAN+rVV10 at 450 eV on a 2×2 k-mesh shifted off Γ began to relax 16 of their low structures, and went on with 5, of which 2 had the full settings. A potential also chose some of the relaxations' steps, but every structure here ends on DFT's own forces (at most 0.06 eV/Å, or 0.08 in the other relaxed methods).", "definitions": "A cluster is heaped if an atom sits on top of others, or stands over 1.2 Å above one and clearly further from the slab, so an upright one counts. Any other is called flat, and can be tilted, puckered or even three-dimensional. Either may be a saddle. One under which a bond of the slab has parted counts apart, as reacted. Reactions, alloying and defects weren't searched for. But for their difference, the energies are of the lower of flat and heaped, and a positive binding is a gain.", "known_errors": "This method missed our own marks against measurements. In r²SCAN+rVV10, dimers' binding on metals had a median error of 47% (0.09 eV; always guessing the measured median gives 34%), too strong in 6 of 14, with the right sign in 10 of 11 changes over 0.1 eV. Lone atoms' binding, nearly all on metals, had a median error of 26% (0.53 eV; always guessing the measured median gives 15%), too strong in 21 of 26, with the right sign in 48 of 62 changes over 0.1 eV. Whether the flat cluster of six is the lower gave the observed wetting in 50 of 59 pairs, and wrongly said 'wets' in 9 and 'does not wet' in 0, while guessing that metals alone are wetted gets 50. No nitride, silica or passivated face was among these. A search of twice the effort from another seed, on 25 random pairs of this sort, ended over 0.1 eV lower for 8 of 129 structures and as much higher for 1 (by at most 1.2 eV, or 11% of that one's binding against free atoms). It found 6 forms that the first hadn't, and missed 3. With a denser mesh (and a metal one layer thicker) or a wider sheet, the binding per atom of 12 clusters of four against free atoms moved by at most 0.09 eV (2%). Heaped less flat moved by at most 0.11 eV (10% of its mean size), but for one case whose new search missed the lowest heap, by 2.0 eV.", "energies_eV": {"heaped less flat, for the whole cluster (positive if flat is lower)": {"r²SCAN+rVV10": 0.93, "RPBE": 0.73, "PBEsol": 0.81}, "binding per atom, against lone adatoms": {"r²SCAN+rVV10": 0.37, "RPBE": 0.28, "PBEsol": 0.41}, "binding of the last atom, against a lone adatom": {"r²SCAN+rVV10": 0.47, "RPBE": 0.37, "PBEsol": 0.47}, "energy per atom over the bulk metal": {"r²SCAN+rVV10": 1.08, "RPBE": 0.9, "PBEsol": 1.08}, "binding per atom, against free atoms": {"r²SCAN+rVV10": 6.88, "RPBE": 6.14, "PBEsol": 7.7}, "binding against two clusters, of 3 and 2 atoms": {"r²SCAN+rVV10": 1.12, "RPBE": 0.88, "PBEsol": 1.17}}, "agreement_on_the_sign": {"heaped less flat, for the whole cluster (positive if flat is lower)": "all 3 methods agree", "binding per atom, against lone adatoms": "all 3 methods agree"}, "structures_in_r²SCAN+rVV10": {"surface_cell_ang": [[10.89, -7.7], [7.26, 10.27]], "flat": {"shape": "planar", "raised_atoms": 0, "distances_between_neighbours_ang": [2.48, 2.48, 2.49, 2.6, 2.64, 3.22], "each_atom's_nearest_in_the_slab_ang": ["Mo 2.35, Mo 2.47", "Mo 2.47, Mo 2.59, Mo 2.78", "Mo 2.49, Mo 2.58", "Mo 2.49, Mo 2.54", "Mo 2.54, Mo 2.54, Mo 2.73"], "heights_over_the_clean_slab's_highest_atom_but_H_ang": [1.94, 1.96, 2.0, 2.0, 2.01], "largest_move_of_a_slab_atom_but_H_ang": 0.15, "bader_charge_e": -1.84, "atoms'_Hirshfeld_moments_muB": [0.0, 0.0, 0.0, 0.0, 0.0], "moment_of_the_cell_muB": 0.0, "work_function_eV": 4.46, "binding_within_the_cluster_lifted_off_and_frozen_eV": 12.69, "binding_of_that_frozen_cluster_to_the_slab_eV": 21.7, "distance_to_its_periodic_image_ang": 7.4, "atoms_from_its_middle_ang": ["Re -3.42 1.01 -0.04", "Re -0.79 0.79 -0.03", "Re -0.03 -1.58 0.02", "Re 1.79 1.08 0.02", "Re 2.44 -1.31 0.03"], "nearest_slab_atoms_ang": ["Mo -2.69 2.34 -1.83", "Mo -1.85 -0.35 -1.94", "Mo -4.50 -0.23 -1.89", "Mo 2.75 2.32 -1.91", "Mo -0.90 -2.85 -1.94", "Mo 1.85 -2.86 -1.89", "Mo 0.92 -0.24 -1.97", "Mo 3.71 -0.23 -1.89", "Mo 0.01 2.38 -1.92", "Mo -5.42 2.36 -1.87", "Mo 4.53 -2.79 -1.86"]}, "heaped": {"shape": "three-dimensional", "raised_atoms": 1, "distances_between_neighbours_ang": [2.46, 2.46, 2.49, 2.49, 2.51, 2.51, 2.51, 2.51], "each_atom's_nearest_in_the_slab_ang": ["Mo 2.61, Mo 2.61, Mo 2.66", "Mo 3.66", "Mo 2.50, Mo 2.59", "Mo 2.50, Mo 2.59", "Mo 2.61, Mo 2.61, Mo 2.65"], "heights_over_the_clean_slab's_highest_atom_but_H_ang": [2.04, 3.75, 2.01, 2.01, 2.04], "largest_move_of_a_slab_atom_but_H_ang": 0.15, "bader_charge_e": -1.07, "atoms'_Hirshfeld_moments_muB": [0.0, 0.0, 0.0, 0.0, 0.0], "moment_of_the_cell_muB": 0.0, "work_function_eV": 4.47, "binding_within_the_cluster_lifted_off_and_frozen_eV": 15.75, "binding_of_that_frozen_cluster_to_the_slab_eV": 17.71, "distance_to_its_periodic_image_ang": 9.1, "atoms_from_its_middle_ang": ["Re -1.47 1.04 -0.33", "Re 0.00 0.00 1.38", "Re -1.01 -1.42 -0.36", "Re 1.01 1.42 -0.36", "Re 1.47 -1.04 -0.33"], "nearest_slab_atoms_ang": ["Mo 1.86 2.63 -2.38", "Mo -1.86 -2.63 -2.38", "Mo 0.00 0.00 -2.28", "Mo -0.90 2.67 -2.29", "Mo -2.82 -0.04 -2.29", "Mo 2.82 0.04 -2.29", "Mo 0.90 -2.67 -2.29", "Mo -3.56 2.52 -2.24", "Mo 3.56 -2.52 -2.24"]}}, "lone_adatom": {"binding_against_the_free_atom_eV": {"r²SCAN+rVV10": 6.51, "RPBE": 5.87, "PBEsol": 7.3}, "in_r²SCAN+rVV10": {"each_atom's_nearest_in_the_slab_ang": ["Mo 2.37, Mo 2.37"], "heights_over_the_clean_slab's_highest_atom_but_H_ang": [1.78], "largest_move_of_a_slab_atom_but_H_ang": 0.12, "bader_charge_e": -0.56, "atoms'_Hirshfeld_moments_muB": [0.0], "moment_of_the_cell_muB": 0.0, "work_function_eV": 4.53}}, "free_atom's_unpaired_electrons": {"r²SCAN+rVV10": 5.0, "RPBE": 5.0, "PBEsol": 5.0}, "bulk_metal_cohesive_energy_eV": {"r²SCAN+rVV10": 7.96, "RPBE": 7.04, "PBEsol": 8.79}, "clean_slab_in_r²SCAN+rVV10": {"work_function_eV": 4.75}, "other_runs": "Those of the lone adatom, the clean slab and the other references are in this pair's record of two atoms, and each smaller cluster's in its own.", "run_times": ["search for a cluster's structures on the learned potential PET-MAD-S v1.6.0 (101 atoms): 361 s on 8 vCPUs (Intel Xeon).", "search for a cluster's structures on the learned potential PET-OMat-S v1.0.0 (101 atoms): 416 s on 8 vCPUs (AMD EPYC).", "r²SCAN+rVV10 points of a first look at a cluster (first steps chosen on PET-MAD-S v1.6.0, corrected to them), in the DFT code, 8 runs (101 atoms): 28 to 44 s each on one H100.", "r²SCAN+rVV10 points of a first look at a cluster (first steps chosen on PET-OMat-S v1.0.0, corrected to them), in the DFT code, 8 runs (101 atoms): 25 to 36 s each on one H100.", "r²SCAN+rVV10 points that relax a cluster (first steps chosen on PET-MAD-S v1.6.0, corrected to them), in the DFT code, 2 runs (101 atoms): 22 to 32 s each on one H100.", "r²SCAN+rVV10 points that relax a cluster (first steps chosen on PET-OMat-S v1.0.0, corrected to them), in the DFT code, 3 runs (101 atoms): 24 s each on one H100.", "r²SCAN+rVV10 points that relax a cluster, with the search for lower states (first steps chosen on PET-MAD-S v1.6.0, corrected to them), in the DFT code (101 atoms): 55 s on one H100.", "r²SCAN+rVV10 points that relax a cluster, with the search for lower states (first steps chosen on PET-OMat-S v1.0.0, corrected to them), in the DFT code (101 atoms): 65 s on one H100.", "RPBE points that relax a cluster, with the search for lower states (first steps chosen on PET-MAD-S v1.6.0, corrected to them), in the DFT code (101 atoms): 48 s on one H100.", "PBEsol points that relax a cluster, with the search for lower states (first steps chosen on PET-MAD-S v1.6.0, corrected to them), in the DFT code (101 atoms): 43 s on one H100.", "r²SCAN+rVV10 single points of a cluster lifted off its slab, with the search for lower states, in the DFT code, 2 runs (5 atoms): 23 to 25 s each on one H100.", "RPBE points that relax a cluster, with the search for lower states (first steps chosen on PET-OMat-S v1.0.0, corrected to them), in the DFT code (101 atoms): 36 s on one H100.", "PBEsol points that relax a cluster, with the search for lower states (first steps chosen on PET-OMat-S v1.0.0, corrected to them), in the DFT code (101 atoms): 34 s on one H100."]}